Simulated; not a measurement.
{"material": "amorphous Si₅₈Al₄₂ oxynitride with 33% N", "family": "silicate, aluminate and oxynitride glasses", "design": {"Al": 42, "Mg": 0, "Sr": 0, "La": 0, "Y": 0, "Sc": 0, "Ta": 0, "Ti": 0, "nitrogen": 33}, "nominal_atomic_percent": {"Si": 22.87, "Al": 16.56, "O": 40.59, "N": 19.99}, "method": "One small cell of this glass, which a learned potential quenched from the melt. r²SCAN in the DFT code relaxed the atoms without spin, in a cell whose volume the potential had set, and HSE06 was run on the result. A gap lies between a cell's highest filled and lowest empty levels at Γ, so tail and defect states count. The formation energy is from the elements' crystals and O₂ and N₂ molecules, with no correction. The quench is many orders of magnitude faster than any real melt's, and the glass has no hydrogen or pores, so a deposited film may be denser or lighter. This composition may crystallise, unmix or lose nitrogen when it is really melted.", "check_against_measurements": "None of these values has been checked against measurements.", "atoms_in_the_cell": {"Al": 12, "N": 16, "O": 32, "Si": 19}, "shows_crystalline_order": false, "formation_energy_ev_per_atom": -2.258, "r2scan_gap_ev": 3.976, "hse06_gap_ev": 4.908, "relaxation": {"converged": true, "steps": 6, "energy_change_ev": -0.118, "largest_force_left_ev_per_angstrom": 0.021}, "structure_from_the_learned_potential": {"cubic_cell_side_angstrom": 9.914, "positions_angstrom": {"Al": [[4.946, 3.225, 2.49], [4.319, 6.336, 3.175], [7.567, 0.457, 0.805], [9.825, 4.752, 4.072], [2.757, 3.575, 5.995], [8.515, 8.145, 8.4], [0.3, 1.772, 2.668], [6.707, 5.306, 4.027], [6.377, 7.482, 1.787], [9.304, 5.243, 7.305], [3.576, 6.681, 6.284], [8.701, 3.765, 1.828]], "N": [[8.364, 1.73, 2.113], [0.493, 3.656, 2.552], [4.324, 7.569, 1.652], [8.098, 6.344, 8.176], [2.853, 5.494, 2.254], [6.052, 4.438, 8.569], [3.902, 0.451, 0.767], [5.283, 9.315, 5.649], [5.36, 6.815, 6.898], [3.297, 7.479, 4.538], [8.7, 3.453, 7.476], [6.713, 1.847, 6.272], [3.212, 2.723, 2.477], [8.421, 4.124, 0.108], [6.361, 9.332, 1.761], [6.37, 4.297, 5.699]], "O": [[1.934, 4.188, 4.548], [2.72, 0.144, 5.508], [4.705, 2.018, 8.648], [1.791, 2.839, 7.19], [0.425, 0.614, 6.768], [0.122, 1.873, 9.118], [0.312, 8.175, 8.208], [7.286, 1.867, 9.357], [2.118, 6.908, 9.795], [0.708, 1.34, 4.269], [7.636, 0.18, 4.424], [8.42, 2.704, 4.563], [5.728, 3.104, 0.998], [1.385, 0.844, 1.72], [6.03, 2.265, 3.69], [2.68, 7.637, 7.347], [0.729, 8.689, 4.736], [5.141, 4.712, 3.368], [4.056, 2.56, 5.436], [7.244, 8.991, 7.06], [6.9, 6.263, 0.726], [2.433, 0.662, 8.482], [8.922, 4.868, 5.584], [6.162, 6.895, 3.481], [1.772, 7.968, 2.314], [4.864, 9.264, 8.387], [8.203, 9.181, 9.708], [8.114, 4.813, 3.122], [3.849, 4.908, 6.621], [0.568, 6.327, 3.952], [1.03, 5.662, 7.671], [3.872, 9.905, 3.167]], "Si": [[2.674, 6.937, 1.376], [5.877, 2.893, 9.339], [5.582, 8.45, 7.152], [5.598, 2.709, 5.335], [3.841, 9.209, 4.749], [6.815, 0.206, 5.839], [1.096, 0.239, 5.339], [1.19, 1.537, 7.895], [2.915, 1.155, 1.957], [8.699, 2.796, 8.98], [3.951, 0.592, 8.975], [7.939, 3.341, 6.023], [2.153, 4.055, 2.858], [4.704, 9.253, 1.745], [7.622, 1.602, 3.635], [5.526, 5.134, 7.079], [7.401, 5.389, 9.38], [1.491, 7.112, 8.279], [1.53, 7.564, 3.886]]}}, "structure_relaxed_by_dft": {"cubic_cell_side_angstrom": 9.914, "positions_angstrom": {"Al": [[4.935, 3.237, 2.499], [4.318, 6.349, 3.168], [7.57, 0.45, 0.823], [9.771, 4.745, 4.054], [2.767, 3.568, 6.002], [8.55, 8.136, 8.442], [0.305, 1.776, 2.687], [6.699, 5.305, 4.024], [6.362, 7.477, 1.78], [9.314, 5.264, 7.299], [3.568, 6.678, 6.287], [8.714, 3.772, 1.807]], "N": [[8.371, 1.728, 2.13], [0.496, 3.655, 2.565], [4.313, 7.566, 1.648], [8.113, 6.356, 8.189], [2.852, 5.495, 2.264], [6.051, 4.45, 8.588], [3.885, 0.447, 0.765], [5.268, 9.315, 5.639], [5.354, 6.825, 6.908], [3.284, 7.463, 4.536], [8.734, 3.468, 7.464], [6.726, 1.846, 6.273], [3.206, 2.717, 2.486], [8.461, 4.137, 0.089], [6.341, 9.332, 1.756], [6.374, 4.3, 5.708]], "O": [[1.975, 4.182, 4.555], [2.715, 0.132, 5.492], [4.721, 2.007, 8.656], [1.787, 2.835, 7.189], [0.442, 0.601, 6.759], [0.117, 1.861, 9.101], [0.329, 8.194, 8.222], [7.294, 1.878, 9.334], [2.097, 6.884, 9.788], [0.712, 1.321, 4.278], [7.639, 0.188, 4.429], [8.453, 2.71, 4.584], [5.723, 3.086, 1.008], [1.375, 0.851, 1.712], [6.037, 2.28, 3.71], [2.708, 7.654, 7.353], [0.722, 8.663, 4.737], [5.122, 4.714, 3.399], [4.061, 2.544, 5.445], [7.218, 9.01, 7.06], [6.903, 6.259, 0.733], [2.446, 0.664, 8.474], [8.882, 4.898, 5.573], [6.15, 6.895, 3.483], [1.744, 7.95, 2.303], [4.866, 9.258, 8.386], [8.204, 9.175, 9.73], [8.094, 4.811, 3.093], [3.865, 4.91, 6.616], [0.568, 6.294, 3.948], [1.04, 5.706, 7.605], [3.854, 9.885, 3.155]], "Si": [[2.659, 6.927, 1.365], [5.886, 2.899, 9.342], [5.582, 8.458, 7.143], [5.605, 2.708, 5.37], [3.829, 9.189, 4.734], [6.799, 0.203, 5.832], [1.094, 0.208, 5.328], [1.195, 1.522, 7.887], [2.897, 1.164, 1.951], [8.706, 2.805, 8.964], [3.961, 0.59, 8.974], [7.955, 3.371, 6.024], [2.157, 4.061, 2.876], [4.687, 9.246, 1.742], [7.635, 1.628, 3.657], [5.525, 5.145, 7.094], [7.415, 5.4, 9.384], [1.5, 7.126, 8.269], [1.51, 7.542, 3.867]]}}, "run_times": ["a learned potential's quench at 7 K/ps in LAMMPS, 4 melts to a run, 4 runs (398 to 401 atoms): 4,357 to 4,474 s each on 4 vCPUs (AMD EPYC).", "a learned potential's quench of 6 small cells in LAMMPS (81 atoms): 248 s on 4 vCPUs (AMD EPYC).", "r²SCAN relaxation, 6 runs (79 to 81 atoms): 17 to 50 s each on 16 vCPUs (AMD EPYC).", "r²SCAN single point, 6 runs (79 to 81 atoms): 8 to 12 s each on 16 vCPUs (AMD EPYC, Intel Xeon).", "HSE06 single point, 6 runs (79 to 81 atoms): 17 to 25 s each on 16 vCPUs (AMD EPYC)."]}